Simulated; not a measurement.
{"formula": "Ca3Ir(CN)3", "space_group": "P6_3/m", "property": "lattice thermal conductivity", "of": {"temperature_K": 300}, "method": {"name": "the phonons' Boltzmann equation with three-phonon, four-phonon and isotope scattering, and wave-like tunnelling between branches, on forces from r²SCAN", "program": "The DFT code, phono3py 4.13 and FourPhonon 1.3, with our own scripts for the force constants", "known_error": "In our test of r²SCAN near 300 K on 44 crystals that are bonded in three dimensions, it lay typically 13% above single crystals' measured values and 50% above polycrystals', and one in ten was off by a factor of 2."}, "notes": ["The crystal is taken as perfectly ordered, and any mixing of its elements on one kind of site, as in a solid solution, would usually lower the conductivity, and greatly if their masses differ widely.", "The conductivity is a mean over directions, for the perfect lattice as it is at 0 K, whether or not that survives to this temperature.", "The force constants were fitted to the forces in 70 randomly displaced supercells, with Born charges found by perturbation theory with r²SCAN.", "The strongest bonds set the cubic forces' share, which says little of a loosely held atom.", "The carriers' medians are weighted by the heat that each mode carries, and that of the free path needn't be the product of the other two. These medians follow whichever modes still carry the heat, so more scattering can raise them.", "The carriers' speed along a direction is only its part that way, and the figures that name no direction are of the mean.", "Branches are counted from the lowest at each wavevector.", "The phonons' mesh has 275 wavevectors, and a listed mode's share of the heat is that of all its equivalent wavevectors together. The modes nearest Γ also stand for the longer waves that the mesh misses, so their shares, and those of the lowest frequencies, depend on the mesh. The four-phonon rates are sampled at random, so the lifetime and share of a mode that is scattered mostly that way can be far off.", "Tunnelling between branches is in the conductivity, and is left out of the shares of the heat and of the medians.", "Wavevectors q are in the reciprocal axes of the conventional cell.", "The values leave out spin–orbit coupling."], "caution": "Some of these results are doubtful; see the notes after them.", "values": {"conductivity_W_per_m_K": 2.2, "conductivity_by_axis_W_per_m_K": {"a": 1.7, "b": 1.7, "c": 3.3}, "isotopically_pure_conductivity_W_per_m_K": 2.2, "conductivity_in_100_nm_grains_W_per_m_K": 1.7, "conductivity_by_axis_within_one_100_nm_grain_W_per_m_K": {"a": 1.2, "b": 1.2, "c": 2.6}, "frequency_below_which_heat_is_carried_in_100_nm_grains_cm-1": {"50%": 50, "90%": 182}, "percent_of_heat_by_the_lowest_three_branches_in_100_nm_grains": 62, "lattice_thermal_diffusivity_mm2_per_s": 1.2, "isochoric_heat_capacity_MJ_per_m3_K": 1.9, "heat_carriers": {"median_free_path_nm": 23, "median_speed_km_per_s": 2.4, "median_lifetime_ps": 8.1, "percent_of_heat_capacity_that_carries_half_the_heat": 0.8}, "heat_carriers_along_the_best_direction": {"median_speed_km_per_s": 2.1, "median_lifetime_ps": 6.7, "percent_of_heat_capacity_that_carries_half_the_heat": 1.1}, "heat_carriers_along_the_worst_direction": {"median_speed_km_per_s": 1.8, "median_lifetime_ps": 8.5, "percent_of_heat_capacity_that_carries_half_the_heat": 0.31}, "frequency_below_which_heat_is_carried_cm-1": {"50%": 45, "90%": 162}, "percent_of_heat_by_frequency_cm-1": {"0 to 20": 10, "20 to 40": 30, "40 to 60": 27, "60 to 80": 10, "80 to 100": 2, "100 to 120": 3, "120 to 140": 4, "140 to 160": 4, "160 to 180": 2, "180 to 200": 4, "over 200": 4}, "percent_of_heat_by_branch": {"1": 25, "2": 32, "3": 15, "4": 2, "5": 2, "6": 2, "7 to 60": 22}, "modes_that_carry_the_most_heat": [{"branch": 2, "at": "q = (1/5, 0, 0)", "equivalent_wavevectors": 6, "frequency_cm-1": 22, "speed_km_per_s": 2.4, "lifetime_ps": 54, "percent_of_heat": 9.1}, {"branch": 2, "at": "q = (1/5, 0, 1/11)", "equivalent_wavevectors": 12, "frequency_cm-1": 34, "speed_km_per_s": 3.2, "lifetime_ps": 10, "percent_of_heat": 5.0}, {"branch": 3, "at": "q = (1/5, 0, 1/11)", "equivalent_wavevectors": 12, "frequency_cm-1": 50, "speed_km_per_s": 3.5, "lifetime_ps": 8.3, "percent_of_heat": 4.8}, {"branch": 3, "at": "q = (1/5, 0, 0)", "equivalent_wavevectors": 6, "frequency_cm-1": 45, "speed_km_per_s": 4.3, "lifetime_ps": 8.7, "percent_of_heat": 4.7}, {"branch": 2, "at": "q = (0, 0, 1/11)", "equivalent_wavevectors": 2, "frequency_cm-1": 14, "speed_km_per_s": 2.4, "lifetime_ps": 110, "percent_of_heat": 4.0}, {"branch": 1, "at": "q = (0, 0, 1/11)", "equivalent_wavevectors": 2, "frequency_cm-1": 14, "speed_km_per_s": 2.4, "lifetime_ps": 110, "percent_of_heat": 4.0}, {"branch": 1, "at": "q = (1/5, 0, 1/11)", "equivalent_wavevectors": 12, "frequency_cm-1": 23, "speed_km_per_s": 2.1, "lifetime_ps": 17, "percent_of_heat": 3.4}, {"branch": 2, "at": "q = (1/5, 1/5, 0)", "equivalent_wavevectors": 6, "frequency_cm-1": 37, "speed_km_per_s": 2.4, "lifetime_ps": 23, "percent_of_heat": 2.6}], "heat_capacity_weighted_anharmonic_linewidth_percent_of_frequency": 3.5, "cubic_forces_at_classical_thermal_displacements_percent_of_harmonic": 17, "four_phonon_percent_of_heat_carrying_phonons_scattering": 19, "tunnelling_percent_of_conductivity": 11}, "structure": {"cell": {"a": 8.564, "c": 5.067}, "sites": [["Ca", "6h", 0.3566, 0.0626, 0.25], ["Ir", "2c", "1/3", "2/3", 0.25], ["C", "6h", 0.1353, 0.7044, 0.25], ["N", "6h", 0.0185, 0.748, 0.25]], "relaxed_in": "r²SCAN", "starting_structure": "a guess, made by putting other elements into a known structure and scaling its cell"}, "ground_state": {"method": "r²SCAN", "program": "dft", "energy_above_hull_meV_per_atom": 13, "magnetic_order": "none"}, "notes_on_the_results": {"notes": ["The conductivity would be 23% higher without four-phonon scattering, and unchanged in the relaxation-time approximation.", "Our own correction for the longest sound waves, which phono3py's mesh samples poorly, gives 14% of the conductivity.", "The grains' walls are taken to scatter every phonon. The conductivity in grains includes 0.25 W/(m K) of tunnelling, which was calculated again with the walls' scattering added to the modes' widths. The values by axis within one grain include tunnelling.", "Tunnelling isn't calculated again for the mean values without four-phonon scattering and with one isotope of each element, but is held at 0.25 W/(m K).", "By the fitted force constants, the lowest optical mode at Γ is 56 cm⁻¹, moving the atoms mostly perpendicular to c, with 66% of its kinetic energy on Ir, 16% on N and 10% on Ca; and the lowest mode of the waves that double the cell, at M, is 38 cm⁻¹, moving the atoms mostly perpendicular to c, with 48% of its kinetic energy on Ir and 37% on Ca. Under 40 cm⁻¹ the fit can be off by tens of cm⁻¹, and can hide a weak instability. A mode can be low because its atoms are heavy, so these shares needn't show which atom is held most loosely.", "A separate calculation of its harmonic spectrum, by frozen waves, found no imaginary mode at its own wavevectors.", "The remaining notes are on the crystal's structure and ground state.", "At its size, the gap in r²SCAN is typically 20 to 40% too narrow, by our tests, and can be under half the real one."]}, "run_times": {"this_property": ["Drawing of randomly displaced supercells: 2 s on 4 vCPUs (AMD EPYC).", "r²SCAN single point, 74 runs: from 10 s (60 atoms, 2×2×2 k-mesh) to 32 s (100 atoms, 2×2×2 k-mesh) on 16 vCPUs (AMD EPYC), summing to 21 min.", "r²SCAN DFPT permittivity and Born charges with their ground state (20 atoms, 96 k-points, further k-points of its own for the field's response): 22 s on 16 vCPUs (AMD EPYC).", "phono3py and FourPhonon, phonon Boltzmann transport with three-phonon scattering and randomly sampled four-phonon processes, after a fit of force constants to given forces (20 atoms, 275 three-phonon q-points): 1.8 min on 16 vCPUs (AMD EPYC).", "Together these used 6.2 vCPU-hours."]}}